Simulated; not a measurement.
{"formula": "LaPt2In3", "space_group": "P6/mmm", "property": "plasma frequency and Fermi velocity", "method": {"name": "r²SCAN", "program": "The DFT code and BoltzTraP2 26.3.1", "known_error": "In our tests on 28 metals, its plasma frequencies missed the measured ones by 13% in the median and were mostly too high, most of all in the magnets Fe and FeSn, at 1.7 and 2.6 times the measured."}, "notes": ["BoltzTraP2 interpolated the bands from 330 irreducible k-points. The sums over the Fermi surface are at 300 K, without spin–orbit coupling. The plasma frequency is Drude's, unscreened. All electrons are taken to have one mean free path λ, which isn't calculated. Correlations that make electrons heavier are left out."], "structure": {"cell": {"a": 5.887, "c": 4.442}, "sites": [["La", "1a", 0, 0, 0], ["Pt", "2c", "1/3", "2/3", 0], ["In", "3g", 0.5, 0, 0.5]], "relaxed_in": "r²SCAN", "starting_structure": "a guess, made by putting other elements into a known structure and scaling its cell"}, "values": {"plasma_frequency_eV": 5.62, "rms_fermi_velocity_1e5_m_per_s": 7.84, "resistivity_times_mean_free_path_1e-16_ohm_m2": 13.3, "lowest_plasma_frequency_eV": 5.54, "highest_plasma_frequency_eV": 5.77, "resistivity_times_mean_free_path_along_best_axis_1e-16_ohm_m2": 13.0, "resistivity_times_mean_free_path_along_worst_axis_1e-16_ohm_m2": 14.0}, "ground_state": {"method": "r²SCAN", "program": "dft", "energy_above_hull_meV_per_atom": 133, "magnetic_order": "none"}, "notes_on_the_results": {"notes": ["The plasma frequency is 5.54 eV in the ab plane and 5.77 along c, with a root mean square of 5.62. On their own k-mesh, these sums have 0.44 states per eV and atom at the Fermi level.", "The resistivity times λ is 13.0 × 10⁻¹⁶ Ω m² in the ab plane and 14.0 along c, with a harmonic mean of 13.3."]}, "run_times": {"this_property": ["r²SCAN single point with band energies, 2 runs (6 atoms, 441 k-points): 6 s (bands at 128 k-points) and 12 s (bands at 60 k-points) on 4 vCPUs (AMD EPYC).", "r²SCAN single point with band energies, 3 runs (6 atoms, 441 k-points): from 8 s (bands at 330 k-points) to 11 s (bands at 320 k-points) on 16 vCPUs (AMD EPYC), summing to 29 s.", "BoltzTraP2, band interpolation and Boltzmann transport, 3 runs (6 atoms): from 11 s (4 bands, 60 irreducible k-points) to 14 s (5 bands, 128 irreducible k-points) on 4 vCPUs (AMD EPYC), summing to 37 s.", "Together these used 11 vCPU-minutes."]}}